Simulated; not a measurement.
{"property": "local vibrational modes of a defect", "host": "4H-SiC", "formula": "SiC", "defect": "O on a site of C", "symbol": "O_C", "charge": "+1", "space_group_of_the_host": "P6_3mc", "series": ["Local modes of an atom on a site of C in 4H-SiC", "Local modes of O_C in 4H-SiC, by charge", "Local modes of O_C(+1) across hosts"], "method": "Every value is calculated by DFT, and not measured, in the plane-wave PAW program VASP 6.6.1, and is in the meta-GGA r²SCAN unless it's under another method's name. The cell has 96 sites, on the lattice of r²SCAN in our DFT code, with one mean-value k-point, a cutoff of 500 eV and the PAW files C_GW_new, O_GW_new and Si. Its charge has a uniform background, and its forces no correction for that. Each run began with a rough one in PBEsol, from neutral atoms, whose mismatch in charge can set off a BRMIX warning there. The form and spin that it starts from were the lowest at this charge in HSE06, in a search of many sites, shapes and spins in our DFT code, on an earlier build, in which this charge is stable for some Fermi levels. That leaves out states whose carrier spreads into the host's bands. Such a search misses a lower form in about 4% of cases. r²SCAN relaxed that start, and moved the light atom (O#1) by ±0.02 Å along three axes. The other force constants began as the perfect supercell's in r²SCAN, with guessed springs for new bonds. Those that a local mode needs were then calculated, by further moves along it, until at least 95% of it lay along calculated moves. That analysis is by our own code. To compare methods, the screened hybrid HSE06 and the GGAs PBEsol and RPBE were each set to relax the defect in that cell, and to move one light atom there along its stiffest axis. All keep that one lattice. Each method's own would change its values. There is no dispersion term, spin–orbit coupling, temperature or zero-point expansion of the lattice.", "lab_check": "For modes of heavier atoms, r²SCAN passed a check against 45 measured lines in semiconductors, with none in an oxide. It found no mode for one. Its harmonic values of the rest were 2.0% off on average and 9% at worst, and its changes between defects in one host were 8% off, with the right sign in 269 of the 270 that were over 3%. HSE06 was about 2% off, and PBEsol and RPBE 3 to 4% too low. Over both H and heavier atoms, 45 isotope shifts were 4.6% off. Most of the measured lines were read in abstracts, reviews and tables, and no mode in a gap of the host's bands was among them.", "known_error": "In 95 defects in oxides, nitrides and other crystals with wide gaps, a cell of about twice this size changed local modes by 0.5% on average and 2.6% at most, but for one that relaxed otherwise. A 2×2×2 k-mesh changed those of about 120 defects by 0.2% on average and 3% at most. Harder PAW files at 950 eV changed 115 defects' modes by 0.5% on average and 7% at most. Moving every atom changed three defects' by at most 0.2%. A mode near a band's edge can count as local in one cell and not in another, and one can be missed if it's weakly localised, above all in a gap, or if it lies mostly on a displaced neighbour. Under 1,000 cm⁻¹ HSE06's values, which come from its forces, are now and then rough. ", "definitions": "A local mode here lies outside the perfect crystal's phonon bands (over 1% above their top, or in a gap and 2.5% clear of them), and has at least 30% of its kinetic energy on the light atoms and their neighbours. The defect's other atoms may have modes of their own, which are given apart, and only where they were calculated and lie over 2% above the bands. The point group is that of the atoms within about 3 Å of the defect, to 0.05 Å. Modes that it makes degenerate are given as one, at their mean, since the cell's shape and its k-points can split them, and can lower the point group too. Wavenumbers are harmonic unless they're called anharmonic, and are for each element's commonest isotope. Whether a mode shows in infrared absorption or Raman scattering isn't calculated. A light atom's force constants and own wavenumbers are with every other atom held, along its three principal axes, and aren't lines of a spectrum. Its quartiles are those of the wavenumbers among which its kinetic energy along that axis is shared once all atoms move. Inside the host's bands these are rough, since they rest mostly on the perfect crystal's force constants, and are no sharp lines. A small v is a vacancy.", "structure_in_r²SCAN": {"shape": "One O lies 0.40 Å from a 4-fold site of C, with 3 Si at 1.84 to 1.86 Å.", "point_group": "Cs", "atoms_Å": {"O#1": "0.000 0.000 0.000", "Si#2": "-0.001 -0.314 -1.815", "Si#3": "1.582 0.591 0.772", "Si#4": "-1.585 0.589 0.772", "Si#5": "-0.006 -2.425 0.887"}, "largest_force_left_eV/Å": 0.008}, "electrons_in_r²SCAN": {"net_spin_μB": 1, "moments_in_the_atoms'_spheres_μB": {"O#1": 0.06, "Si#5": 0.22}, "least_gap_within_one_spin_at_the_k_point_eV": 1.07, "energies_of_other_net_spins_above_it_unrelaxed_eV": {"3 μB": 3.05}}, "top_of_the_host's_phonon_bands_in_r²SCAN": "956 cm⁻¹, from the force constants of a perfect cell of 160 sites. Those lack the long-range field of the longest longitudinal optical waves, which may lie higher, or in a gap. Without that field a gap among the optical bands can also close, and a mode in it then isn't listed.", "local_modes": "In r²SCAN none was found about O#1, whose motion is shared among the host's own modes, or only weakly localised.", "light_atoms_in_r²SCAN": [{"atom": "O#1", "neighbours_Å": {"Si#2": 1.842, "Si#3": 1.856, "Si#4": 1.859}, "principal_axes": [{"axis": "0.06 0.39 0.92", "force_constant_eV/Å²": 13.2, "own_wavenumber_cm⁻¹": 474, "quartiles_cm⁻¹": [410, 480, 500]}, {"axis": "-1.00 0.02 0.06", "force_constant_eV/Å²": 13.0, "own_wavenumber_cm⁻¹": 470, "quartiles_cm⁻¹": [410, 480, 510]}, {"axis": "0.00 0.92 -0.39", "force_constant_eV/Å²": 6.17, "own_wavenumber_cm⁻¹": 324, "quartiles_cm⁻¹": [240, 260, 340]}]}], "own_wavenumber_of_O#1_along_its_stiffest_axis": {"by_method_cm⁻¹": {"r²SCAN": 474, "HSE06": 481, "PBEsol": 419, "RPBE": 430}, "methods'_range_as_%_of_their_mean": 13.8}, "bonds_by_method_Å": {"mean from O#1 to Si#2, Si#3 and Si#4": {"r²SCAN": 1.852, "HSE06": 1.849, "PBEsol": 1.893, "RPBE": 1.893}}, "host_crystal": {"primitive_cell_Å": ["3.0779 0.0000 0.0000", "-1.5390 2.6655 0.0000", "0.0000 0.0000 10.0772"], "supercell_matrices": {"96 sites": [[4, 2, 0], [-2, 2, 0], [1, 2, 1]]}}, "run_times": ["r²SCAN relaxation, force constants and local modes, in VASP, in the small cell (96 atoms): 1,275 s on 16 vCPUs (AMD EPYC).", "HSE06 relaxation and displacements, in VASP, in the small cell (96 atoms): 1,197 s on 32 vCPUs (AMD EPYC).", "PBEsol relaxation and displacements, in VASP, in the small cell (96 atoms): 421 s on 16 vCPUs (AMD EPYC).", "RPBE relaxation and displacements, in VASP, in the small cell (96 atoms): 726 s on 16 vCPUs (AMD EPYC).", "r²SCAN single point at another spin, in VASP, in the small cell (96 atoms): 118 s on 16 vCPUs (Intel Xeon)."]}